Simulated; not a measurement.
{"property": "how strain changes a point defect's energies", "host": "4H-SiC", "formula": "SiC", "defect": "Al on a site of Si paired with C on a site of Si", "symbol": "Al_Si–C_Si", "method": "Plane-wave PAW DFT, in a supercell of 400 sites with one k-point at Γ, Gaussian smearing of 0.01 eV and no symmetry, at 0 K and without vibrations, dispersion or spin–orbit coupling. Each charge starts from its own lowest site, structure and spin, which a search of many sites, rebonded shapes and random moves had found in r²SCAN and HSE06, without strain and with an older build. HSE06 relaxed the atoms to 0.005 eV/Å without strain, and to 0.01 at each strain of the series. DD-r²SCAN and r²SCAN each moved the atoms again, without strain. Each method has its own lattice and elastic constants, and its cutoff's middle is 390 eV in HSE06, 450 eV in DD-r²SCAN and 450 eV in r²SCAN. DD-r²SCAN is a dielectric-dependent global hybrid on r²SCAN, whose 15.1% of exact exchange is the inverse of r²SCAN's optical permittivity. G₀W₀ gives only the slope of the host's gap, on r²SCAN's orbitals and lattice and among 6×6×2 k-points. Each relaxed cell was searched for lower electronic states, with an open shell's net spin held. A strained one starts from the unstrained structure and magnetic order, so another form may come lower under strain. Dipoles come from the stress less the perfect supercell's, averaged over the defect's own symmetry. Charged formation energies have Kumagai and Oba's correction, with r²SCAN's static permittivity and its slope in the strain. Their dipoles take the band edge's own slope, in place of the program's estimated offset.", "known_error": "Against measurements, and as a share of their mean size, HSE06 missed the volumes of 12 dopants in Si, Ge, GaAs and diamond by 20% on average, the pressure shifts of 16 levels in Si, Ge, GaAs and InP by 19%, and the traceless dipoles of 6 defects in Si and diamond by 26%, with every clear sign right. Most of those levels' shifts are largely the band's own. No other host was checked, and so no oxide or nitride.", "definitions": "Strain and stress are positive in tension. The conventional cell's a lies along x and its b in the plane of x and y, and tensors are listed as xx, yy, zz, yz, xz and xy. The elastic dipole is minus the formation energy's slope in the strain, with the atoms' chemical potentials fixed. The relaxation volume is that energy's slope in the pressure, where 1 Å³ is 6.24 meV/GPa. It's the crystal's change of volume at a fixed number of sites. An atom's listed neighbours are only its nearest, and may leave out bonds that are over about a tenth longer. A charged defect's values depend on where its electrons go, and have the Fermi level tied to the valence band's top unless they name the conduction band. Where a strain splits either edge, dipoles and slopes take its mean, while the series takes the highest valence state and the lowest conduction one. Under biaxial strain the crystal is a film on the named plane with a free face, and under uniaxial stress a bar along the named direction with free sides, both by linear elasticity. Slopes are for the printed orientation under each equivalent plane or direction. The series takes at each sign the one that lowers the energy most, as if the defect could turn. Each charge is oriented and turned by itself, so the difference of two charges' printed slopes needn't be a level's. The values hold only for the printed form and its copies under the host's symmetry. Any form on an unlike site or along an unlike bond (basal instead of along c, or the reverse) wasn't strained, though it can lie close in energy and have slopes of the other sign.", "notes": [], "host_crystal": {"space_group": "P6_3mc", "a_b_c_Å": {"HSE06": [3.073, 3.073, 10.056], "DD-r²SCAN": [3.069, 3.069, 10.048], "r²SCAN": [3.078, 3.078, 10.077]}, "volume_per_atom_Å3": {"HSE06": 10.28, "DD-r²SCAN": 10.25, "r²SCAN": 10.33}, "bulk_modulus_GPa": {"HSE06": 233, "DD-r²SCAN": 235, "r²SCAN": 227}, "elastic_constants_in_HSE06_GPa": {"C11": 528, "C12": 115, "C13": 58, "C33": 577, "C44": 171, "C66": 207}, "band_gap_eV": {"HSE06": 3.15, "DD-r²SCAN": 3.51, "r²SCAN": 2.61}, "gap_under_pressure_meV_per_GPa": {"HSE06": 2.4, "DD-r²SCAN": 3.0, "r²SCAN": 2.2, "G₀W₀": 4.4}, "dipole_to_add_per_unit_charge_for_the_conduction_band_in_HSE06_eV": [-2.6, -2.6, 6.7, 0.0, 0.0, 0.0]}, "states": [{"charge": 0, "net_spin_μB": 1, "structure_in_HSE06": {"point_group_within_0.04_Å": "1", "in_words": "One Al has 3 C at 1.95 Å and 1 C at 2.18 Å, and lies on a site of Si, which in the perfect crystal has 4 neighbours at a mean 1.88 Å. One C has 4 C at 1.59 to 1.68 Å, and lies on a site of Si, which in the perfect crystal has 4 neighbours at a mean 1.88 Å. The host's other largest moves are C by 0.35 Å. The largest moments, in μB, are 0.36 on C.", "nearest_atoms_Å": ["Al 1.56 -0.01 0.00", "C -1.56 0.01 0.00", "C -0.35 0.84 -0.60", "C -1.56 -1.55 -0.57", "C -1.55 0.01 1.66", "C -2.93 0.80 -0.57", "C 3.12 0.95 -0.67", "C 1.51 0.03 1.95", "C 1.51 -1.83 -0.67"]}, "Bader_charges_and_volumes_in_HSE06": "Al +2.35 e and 4.4 Å³; C +0.09 e and 6.9 Å³; the perfect host's C -2.87 e and 16.3 Å³; the perfect host's Si +2.87 e and 4.3 Å³", "elastic_dipole_eV": {"HSE06": [-8.4, -10.7, -8.4, 1.5, -0.1, 2.4], "DD-r²SCAN": [-8.1, -10.4, -8.1, 1.6, 0.0, 2.3], "r²SCAN": [-8.2, -11.2, -7.3, 1.4, 0.0, 3.4]}, "relaxation_volume_Å3": {"HSE06": -6.3, "DD-r²SCAN": -6.0, "r²SCAN": -6.3}, "slopes_of_the_formation_energy": {"meV_per_%_of_biaxial_strain": {"(0 0 1)": {"HSE06": 174, "DD-r²SCAN": 170, "r²SCAN": 181}}, "meV_per_%_of_strain_under_uniaxial_stress": {"[1 0 0]": {"HSE06": 55, "DD-r²SCAN": 54, "r²SCAN": 55}, "[1 1 0]": {"HSE06": 51, "DD-r²SCAN": 50, "r²SCAN": 46}, "[0 1 0]": {"HSE06": 101, "DD-r²SCAN": 99, "r²SCAN": 117}}}}, {"charge": -1, "net_spin_μB": 0, "structure_in_HSE06": {"point_group_within_0.1_Å": "1", "in_words": "One Al has 4 C at 1.97 to 2.01 Å, and lies on a site of Si, which in the perfect crystal has 4 neighbours at a mean 1.88 Å. One C has 4 C at 1.62 to 1.68 Å, and lies on a site of Si, which in the perfect crystal has 4 neighbours at a mean 1.88 Å.", "nearest_atoms_Å": ["Al 1.52 -0.01 0.00", "C -1.52 0.01 0.00", "C -0.23 0.81 -0.56", "C -2.88 0.78 -0.54", "C -1.51 -1.57 -0.55", "C -1.51 0.00 1.68", "C 1.58 -1.87 -0.64", "C 1.57 0.00 1.98", "C 3.16 0.92 -0.64"]}, "Bader_charges_and_volumes_in_HSE06": "Al +2.37 e and 4.1 Å³; C +0.10 e and 6.9 Å³", "elastic_dipole_eV": {"HSE06": [-9.1, -11.4, -7.1, 0.3, 0.1, -0.2], "DD-r²SCAN": [-8.9, -11.0, -6.7, 0.4, 0.1, -0.2], "r²SCAN": [-8.7, -10.8, -6.5, 0.4, 0.1, -0.2]}, "relaxation_volume_Å3": {"HSE06": -6.3, "DD-r²SCAN": -6.0, "r²SCAN": -6.1}, "relaxation_volume_with_the_Fermi_level_at_the_conduction_band_Å3": {"HSE06": -6.7, "DD-r²SCAN": -6.5, "r²SCAN": -6.5}, "slopes_of_the_formation_energy": {"meV_per_%_of_biaxial_strain": {"(0 0 1)": {"HSE06": 191, "DD-r²SCAN": 187, "r²SCAN": 184}}, "meV_per_%_of_strain_under_uniaxial_stress": {"[1 0 0]": {"HSE06": 62, "DD-r²SCAN": 61, "r²SCAN": 61}, "[1 1 0]": {"HSE06": 84, "DD-r²SCAN": 83, "r²SCAN": 82}, "[0 1 0]": {"HSE06": 80, "DD-r²SCAN": 79, "r²SCAN": 77}}}}], "levels": [{"transition": "(0/-1)", "above_the_valence_band_eV": {"HSE06": 0.44, "DD-r²SCAN": 0.59, "r²SCAN": 0.25}, "growth_of_its_distance_from_the_valence_band_meV_per_GPa": {"HSE06": 0, "DD-r²SCAN": 0, "r²SCAN": 1}, "growth_of_its_distance_from_the_conduction_band_meV_per_GPa": {"HSE06": 2, "DD-r²SCAN": 3, "r²SCAN": 1}}], "agreement_of_the_methods": "Each of the defect's volumes and slopes has 3 methods. Of the 11 that aren't close to zero, they agree on every sign, and their range is a median 4% of the largest size.", "series_in_HSE06": {"hydrostatic_pressure": {"volume_change_%": [-1.5, 0.0, 1.5], "pressure_GPa": [3.6, 0.0, -3.38], "band_gap_eV": [3.154, 3.146, 3.137], "charge_0": {"change_in_formation_energy_meV": [-141, 0, 134], "mean_distance_from_Al_to_its_4_nearest_C_Å": [1.994, 2.006, 2.019], "mean_distance_from_C_to_its_4_nearest_C_Å": [1.639, 1.647, 1.656]}, "charge_-1": {"change_in_formation_energy_meV": [-142, 0, 135], "mean_distance_from_Al_to_its_4_nearest_C_Å": [1.977, 1.987, 1.998], "mean_distance_from_C_to_its_4_nearest_C_Å": [1.646, 1.655, 1.665]}, "(0/-1)_above_the_valence_band_eV": [0.441, 0.441, 0.442]}, "biaxial_strain_on_(0 0 1)": {"strain_%": [-2.0, -1.0, 0.0, 1.0, 2.0], "stress_GPa": [-13.71, -6.58, 0.0, 6.06, 11.62], "volume_change_per_unit_strain": 1.8, "band_gap_eV": [2.986, 3.073, 3.146, 3.145, 3.042], "rise_of_the_valence_top_beyond_its_mean_slope_meV": [14, 3, 0, 62, 158], "charge_0": {"change_in_formation_energy_meV": [-401, -187, 0, 161, 298], "mean_distance_from_Al_to_its_4_nearest_C_Å": [1.973, 1.99, 2.006, 2.024, 2.042], "mean_distance_from_C_to_its_4_nearest_C_Å": [1.628, 1.638, 1.647, 1.657, 1.666]}, "charge_-1": {"change_in_formation_energy_meV": [-428, -202, 0, 121, 192], "mean_distance_from_Al_to_its_4_nearest_C_Å": [1.96, 1.974, 1.987, 2.001, 2.015], "mean_distance_from_C_to_its_4_nearest_C_Å": [1.635, 1.645, 1.655, 1.666, 1.677]}, "(0/-1)_above_the_valence_band_eV": [0.415, 0.426, 0.441, 0.401, 0.336]}, "uniaxial_stress_along_[1 0 0]_unless_another_is_named": {"strain_%": [-1.0, 0.0, 1.0], "stress_GPa": [-5.12, 0.0, 4.87], "volume_change_per_unit_strain": 0.71, "band_gap_eV": [3.04, 3.146, 3.068], "rise_of_the_valence_top_beyond_its_mean_slope_meV": [55, 0, 50], "charge_0": {"direction": ["[0 1 0]", null, "[1 1 0]"], "change_in_formation_energy_meV": [-114, 0, 49], "mean_distance_from_Al_to_its_4_nearest_C_Å": [1.998, 2.006, 2.011], "mean_distance_from_C_to_its_4_nearest_C_Å": [1.643, 1.647, 1.651]}, "charge_-1": {"direction": ["[1 1 0]", null, "[1 0 0]"], "change_in_formation_energy_meV": [-142, 0, 10], "mean_distance_from_Al_to_its_4_nearest_C_Å": [1.983, 1.987, 1.994], "mean_distance_from_C_to_its_4_nearest_C_Å": [1.651, 1.655, 1.659]}, "(0/-1)_above_the_valence_band_eV": [0.413, 0.441, 0.403]}}, "run_times": ["HSE06 relaxation and search for lower states of the perfect supercell, in the DFT code (400 atoms): 36 s on one H200.", "HSE06 relaxation and search for lower states, in the DFT code, 2 runs (400 atoms): 36 to 49 s each on one H100.", "HSE06 relaxations and searches for lower states under strain of the perfect supercell, in the DFT code, 4 runs (400 atoms): 63 to 113 s each on one H200.", "HSE06 relaxations and searches for lower states under strain of the perfect supercell, in the DFT code (400 atoms): 61 s on one H100.", "HSE06 relaxations and searches for lower states under strain, in the DFT code, 2 runs (400 atoms): 206 to 275 s each on one H100.", "DD-r²SCAN relaxation and search for lower states of the perfect supercell, in the DFT code (400 atoms): 45 s on one H100.", "DD-r²SCAN relaxation and search for lower states, in the DFT code, 2 runs (400 atoms): 50 to 58 s each on one H100.", "r²SCAN relaxation and search for lower states of the perfect supercell, in the DFT code (400 atoms): 122 s on 16 vCPUs (AMD EPYC).", "r²SCAN relaxation and search for lower states, in the DFT code, 2 runs (400 atoms): 307 to 417 s each on 16 vCPUs (Intel Xeon 6975P-C, Intel Xeon Platinum 8259CL)."]}